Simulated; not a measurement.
{"formula": "Sn2Se3", "space_group": "Pnma", "property": "band gap", "method": {"name": "HSE06, without phonons or spin–orbit coupling, but for the values that name the coupling", "program": "dft"}, "notes": ["HSE06's band edges were sought on its k-mesh, at points where the ground state's bands lie at or near their edges, and where its own levels pointed to a narrower gap. So a place that symmetry doesn't fix is usually taken from those bands, and is only rough.", "The change that spin–orbit coupling makes to the gap is from HSE06 made self-consistent with it.", "Coordinates of k are in the reciprocal axes of the conventional cell."], "values": {"band_gap_eV": 0.65, "gap_type": "indirect", "valence_top_at": "near k = (0.11, 0, 0.03)", "conduction_bottom_at": "zone-boundary point k = (0, 0.5, 0.5)", "least_direct_gap_eV": 0.85, "least_direct_gap_at": "near k = (0.09, 0, 0.37)", "band_gap_with_spin_orbit_eV": 0.64, "least_direct_gap_with_spin_orbit_eV": 0.84}, "structure": {"cell": {"a": 9.372, "b": 3.929, "c": 14.643}, "sites": [["Sn", "4c", 0.0229, 0.25, 0.1655], ["Sn", "4c", 0.1624, 0.25, 0.5522], ["Se", "4c", 0.0212, 0.25, 0.3904], ["Se", "4c", 0.1608, 0.25, 0.9925], ["Se", "4c", 0.2848, 0.25, 0.7154]], "relaxed_in": "r²SCAN+rVV10", "starting_structure": "a guess, made by putting other elements into another crystal's structure, and relaxing or resizing it with learned potentials"}, "ground_state": {"method": "r²SCAN+rVV10", "program": "dft", "energy_above_hull_meV_per_atom": 6, "band_gap_eV": 0.35, "band_gap_with_spin_orbit_eV": 0.34, "magnetic_order": "none"}, "notes_on_the_results": {"on_the_method": {"known_error": "In our tests on 27 semiconductors to which it gave under 1 eV, HSE06 missed the measured gap by 0.2 eV on average."}}, "run_times": {"this_property": ["HSE06 single point with band energies (20 atoms, 32 k-points, bands at 6 k-points): 80 s on 32 vCPUs (AMD EPYC).", "HSE06 single point with band energies (20 atoms, 10 k-points, bands at 3 k-points): 45 s on 16 vCPUs (AMD EPYC).", "HSE06+SOC single point with band energies (20 atoms, 10 k-points, bands at 3 k-points): 11 min on 8 vCPUs (AMD EPYC).", "Together these used 2.4 vCPU-hours."]}}